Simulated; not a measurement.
{"formula": "Fr2RuBr6", "space_group": "Fm-3m", "property": "orbital make-up of the electronic states", "method": {"name": "r²SCAN+rVV10, with Löwdin's projections of the states", "program": "our DFT code", "known_error": "In our tests on 61 crystals, our DFT code and VASP agreed within 0.05 eV on a centre and 1 point on a share nine times in ten, but another choice of orbitals often changes a share by 10 to 60% of itself, and typically moves a centre by 0.1 eV, or by 0.3 for an early metal's d and 0.7 for a metal's p."}, "notes": ["Our DFT code projects the states on free atoms' orbitals, made orthogonal by Löwdin's method, and our own script averages over energy, so counts and shares are approximate.", "The values leave out spin–orbit coupling.", "The remaining notes are on the crystal's structure and ground state.", "Nearly all the compounds of Fr from which the hull is built are copies of like elements' compounds, so a missing competing phase is likelier than usual.", "Without a U, the gap in r²SCAN+rVV10 of a compound with moments on an open d shell can be several times too narrow.", "r²SCAN+rVV10 can choose the wrong magnetic order, or give one to a crystal that really has none."], "caution": "The crystal's structure or ground state is in some doubt; see the notes after the results.", "structure": {"cell": {"a": 10.703}, "sites": [["Fr", "8c", 0.25, 0.25, 0.25], ["Ru", "4a", 0, 0, 0], ["Br", "24e", 0.2337, 0, 0]], "relaxed_in": "r²SCAN+rVV10", "starting_structure": "a guess, made by putting other elements into another crystal's structure, with its cell estimated from like compounds, by learned potentials and a fit to DFT's volumes"}, "values": {"filled_shells": null, "shares_of_the_band_edges_percent": null}, "ground_state": {"method": "r²SCAN+rVV10", "program": "our DFT code", "energy_above_hull_meV_per_atom": 0, "magnetic_order": "ferromagnetic", "kind_of_order_is_decided_in_this_method": false}, "notes_on_the_results": {"notes": ["A run for this analysis departs from the ground state's: the gap between the same k-points is 0.06 eV in place of 0.43. So one of the two isn't converged, or they are in different states. For that reason its figures, which follow, don't count as the crystal's values. Filled states per atom, of the shells that this analysis covers, with their centre, and in brackets their mean energies around the 10% and the 90% mark: Ru 4d, 6.6 electrons at −3.17 eV (−4.50 to −0.41); Br 4p, 5.4 electrons at −2.38 eV (−4.39 to −1.18). Energies are from the valence-band top, and states are counted down to −12 eV, or −17 for Br 4p. A shell may have gaps between its marks, and a little weight in a distant band can pull either one far out.", "A run for this analysis departs from the ground state's: the gap between the same k-points is 0.06 eV in place of 0.43. So one of the two isn't converged, or they are in different states. For that reason its figures, which follow, don't count as the crystal's values. States within 0.3 eV of the valence-band top: 69% Ru 4d, 27% Br 4p and 4% in other orbitals. The highest filled state itself is 69% Ru 4d, 28% Br 4p and 3% in other orbitals. States within 0.3 eV of the conduction-band bottom: 66% Ru 4d and 32% Br 4p. The lowest empty state itself is 67% Ru 4d and 31% Br 4p. The analysis covers only Ru 4d and Br 4p, so any other shell, such as the s of Fr and Ru, counts among the other orbitals, however large its part. The other spin's edge lies 0.52 eV below the top and 0.82 eV above the bottom. The top and the bottom have the same spin.", "The remaining notes are on the crystal's structure and ground state.", "The ground state leaves out spin–orbit coupling, which is strong on Ru, and can change or remove the moments, and with them the order and any gap."]}, "run_times": {"this_property": ["Our DFT code, r²SCAN+rVV10 single point with density of states, 2 runs (9 atoms, 9×9×9 k-mesh for the density of states, spin-polarised): 40 s (7×7×7 k-mesh) and 53 s (5×5×5 k-mesh) on 16 vCPUs."]}}